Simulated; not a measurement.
{"series": "Reactions of CuI in the gas: insertion at Cu–I", "what_changes": "the other molecule", "about": "These values are gathered from the members' own records, and the series may have further members that aren't given here. A pair of members is compared in the methods that have both. The methods disagree on it if two put it in opposite orders, each by more than any stated margin, and it's otherwise too close to tell if one is within that margin. Signs are counted likewise. A percentage is null where the mean size is within the margin. Agreement between methods doesn't show that they're right.", "quantities": [{"quantity": "the reaction's enthalpy at 298 K, in kJ/mol", "methods_and_checks": ["Single points in def2-TZVPD in PySCF, on ωB97X-D3(BJ) structures (or in a few cases ωB97X-V's) that the learned potential OrbMol-v2 proposed, with harmonic thermal terms. Each is one reaction of free molecules in the gas, which was listed by rule, and the pair may react faster in another way. Against measurements on small molecules, ωB97M-V missed three of our five marks. Its reaction enthalpies are off by 7 kJ/mol on average (8%) in 27 cases with no transition metal, which passed, and by 20 (24%) in 14 with one, which missed. Its 16 rates of abstraction are off threefold on average, which passed. Its 12 other rates are off twentyfold, and their changes between like cases by 106%, which missed. The worst are its only two of transition metals: Ti(NMe2)4 with NH3 is ten million times too slow, for no known reason, and Fe(CO)4 with H2, which changes spin, 20,000 times too fast. Its 20 activation energies are off by 7 kJ/mol (42%), which missed. In that order CCSD(T), which lacks that Ti case, is off by 6%, 16%, elevenfold, eightfold and 21%. Four more cases have no calculated rate. Nearly all the rates are of silanes and germanes, and none is of Mo, W, Ru, Rh or Ir, nor of an exchange between centres, a silylation, an addition to an oxo or a transfer of O."], "members": [{"member": "CuI + SiCl2 → Cu(SiCl2I)", "note": "Its own record has doubts.", "ωB97M-V": -113.8, "PW6B95-D3(BJ)": -125.0, "PBE0-D3(BJ)": -140.3, "r²SCAN-D4": -150.5}, {"member": "CuI + SiF2 → Cu(SiF2I)", "note": "Its own record has doubts.", "ωB97M-V": -102.0, "PW6B95-D3(BJ)": -114.6, "PBE0-D3(BJ)": -129.3, "r²SCAN-D4": -146.4}, {"member": "CuI + SiH2 → Cu(SiH2I)", "note": "Its own record has doubts.", "ωB97M-V": -199.1, "PW6B95-D3(BJ)": -214.6, "PBE0-D3(BJ)": -227.4, "r²SCAN-D4": -242.5}], "agreement": {"margin": 4.0, "all methods": {"on_each_member's_sign": {"agree": 3, "disagree": 0}, "on_each_pair's_order": {"agree": 3, "disagree": 0}}, "PW6B95-D3(BJ) against ωB97M-V": {"on_each_member's_sign": {"agree": 3, "disagree": 0}, "on_each_pair's_order": {"agree": 3, "disagree": 0}, "mean_difference": -13.1, "mean_absolute_difference_as_percent_of_the_mean_size": 9.5, "mean_absolute_difference_in_changes_between_members_as_percent_of_their_mean_size": 4.4}, "PBE0-D3(BJ) against ωB97M-V": {"on_each_member's_sign": {"agree": 3, "disagree": 0}, "on_each_pair's_order": {"agree": 3, "disagree": 0}, "mean_difference": -27.4, "mean_absolute_difference_as_percent_of_the_mean_size": 19.8, "mean_absolute_difference_in_changes_between_members_as_percent_of_their_mean_size": 1.9}, "r²SCAN-D4 against ωB97M-V": {"on_each_member's_sign": {"agree": 3, "disagree": 0}, "on_each_pair's_order": {"agree": 3, "disagree": 0}, "mean_difference": -41.5, "mean_absolute_difference_as_percent_of_the_mean_size": 30.0, "mean_absolute_difference_in_changes_between_members_as_percent_of_their_mean_size": 7.9}}}, {"quantity": "the enthalpy of the fastest path's highest saddle over the free reactants at 298 K, in kJ/mol", "methods_and_checks": ["Single points in def2-TZVPD in PySCF, on ωB97X-D3(BJ) structures (or in a few cases ωB97X-V's) that the learned potential OrbMol-v2 proposed, with harmonic thermal terms. Each is one reaction of free molecules in the gas, which was listed by rule, and the pair may react faster in another way. Against measurements on small molecules, ωB97M-V missed three of our five marks. Its reaction enthalpies are off by 7 kJ/mol on average (8%) in 27 cases with no transition metal, which passed, and by 20 (24%) in 14 with one, which missed. Its 16 rates of abstraction are off threefold on average, which passed. Its 12 other rates are off twentyfold, and their changes between like cases by 106%, which missed. The worst are its only two of transition metals: Ti(NMe2)4 with NH3 is ten million times too slow, for no known reason, and Fe(CO)4 with H2, which changes spin, 20,000 times too fast. Its 20 activation energies are off by 7 kJ/mol (42%), which missed. In that order CCSD(T), which lacks that Ti case, is off by 6%, 16%, elevenfold, eightfold and 21%. Four more cases have no calculated rate. Nearly all the rates are of silanes and germanes, and none is of Mo, W, Ru, Rh or Ir, nor of an exchange between centres, a silylation, an addition to an oxo or a transfer of O."], "members": [{"member": "CuI + SiCl2 → Cu(SiCl2I)", "note": "Its own record has doubts.", "ωB97M-V": -91.1, "PW6B95-D3(BJ)": -104.9, "PBE0-D3(BJ)": -116.9, "r²SCAN-D4": -128.2}, {"member": "CuI + SiF2 → Cu(SiF2I)", "note": "Its own record has doubts.", "ωB97M-V": -76.0, "PW6B95-D3(BJ)": -90.8, "PBE0-D3(BJ)": -102.5, "r²SCAN-D4": -120.1}], "agreement": {"margin": 4.0, "all methods": {"on_each_member's_sign": {"agree": 2, "disagree": 0}, "on_each_pair's_order": {"agree": 1, "disagree": 0}}, "PW6B95-D3(BJ) against ωB97M-V": {"on_each_member's_sign": {"agree": 2, "disagree": 0}, "on_each_pair's_order": {"agree": 1, "disagree": 0}, "mean_difference": -14.3, "mean_absolute_difference_as_percent_of_the_mean_size": 17.1, "mean_absolute_difference_in_changes_between_members_as_percent_of_their_mean_size": 6.6}, "PBE0-D3(BJ) against ωB97M-V": {"on_each_member's_sign": {"agree": 2, "disagree": 0}, "on_each_pair's_order": {"agree": 1, "disagree": 0}, "mean_difference": -26.2, "mean_absolute_difference_as_percent_of_the_mean_size": 31.3, "mean_absolute_difference_in_changes_between_members_as_percent_of_their_mean_size": 4.6}, "r²SCAN-D4 against ωB97M-V": {"on_each_member's_sign": {"agree": 2, "disagree": 0}, "on_each_pair's_order": {"agree": 1, "disagree": 0}, "mean_difference": -40.6, "mean_absolute_difference_as_percent_of_the_mean_size": 48.6, "mean_absolute_difference_in_changes_between_members_as_percent_of_their_mean_size": 46.4}}}]}